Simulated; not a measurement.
{"material": "Pnnm Ti₂Se(100) on Fd-3m La₂Hf₂O₇(110)", "family": "metals on semiconductors and insulators", "design": {"substrate": "La2Hf2O7", "film": "Ti2Se", "fit": 1}, "method": "One abrupt interface between two stoichiometric slabs in vacuum, at 0 K, with the film strained to the substrate. Indices are on the axes of each space group's standard setting. Each crystal was relaxed beforehand in r²SCAN+rVV10 in VASP. The learned potential PET-MAD ranked its faces and endings, and with D3 chose the arrangement, and but for magnetic metals and some other magnets set the film's thinning and inner displacements and each slab's far face, which DFT holds as they are. r²SCAN+rVV10 in our DFT code (PAW, 480 eV, dipole correction) relaxed up to 6 Å on each side of the interface, and the same atoms of each slab alone, for up to three pairs of endings. The values are those of the pair with the highest work of separation less the cost of its two cuts, which is the potential's less what the bare slabs gain in DFT. Band edges are those of the unstrained bulk crystals in HSE06, plus any spin–orbit shift from r²SCAN in VASP, lined up by the atoms' potentials in each slab's middle, and followed to the interface along any field there.", "check_against_measurements": {"summary": "The barriers were compared with published measurements on 249 pairs, whatever face was measured and with a pair's two barriers related by its measured gap, and were 0.45 eV off for electrons and 0.53 for holes (root mean square), with the largest misses on wide gaps. Their differences between two substrates under one metal beat predicting none, though for electrons only narrowly without the gaps of over 5 eV, but those between two metals on one substrate didn't: they were 0.44 eV off against 0.38, though 70% of those measured at 0.2 eV or more had the right sign. The works were compared with those of 62 pairs, mostly from liquid drops on ceramics or glass and then raised by 28% (the median by which the solid metals' calculated surface energies exceed their liquids' measured surface tensions), and were 0.76 J/m² too high on average, most of all on nitrides, SiC and diamond, and their differences were worse than predicting none (1.04 against 0.54 J/m²). The dipole is unchecked. Where two metals' barriers were calculated to differ by 0.65 eV or more, the measured difference was typically a third of that, so a ranking of metals is the calculation's, and may not hold in real contacts. The 25 electron barriers that were calculated at 0.6 eV or less, with 1.5 eV or more for holes, were 0.5 eV too low on average. About a fifth of the library was added after this comparison: most of its magnets, ordered alloys and semimetals, every crystal of over 24 atoms, and those with Pr, Nd or a noble gas. Eleven electron barriers with those metals, seven of them Cr's, were then 0.77 eV off, or 0.43 without Cr on BN, which was 2.2 eV too low. Three more were stopped unfinished.", "properties": {"electron barrier": {"bar": "missed, with an error in a change of substrate of 0.63 eV, against a bar of 0.40 and 1.31 for predicting no change", "least_change_taken_as_resolved": "0.65 eV"}, "hole barrier": {"bar": "missed, with an error in a change of substrate of 0.80 eV, against a bar of 0.40 and 1.71 for predicting no change", "least_change_taken_as_resolved": "0.8 eV"}}, "failed": {"a barrier's change between two metals on one substrate": "an error of 0.44 eV, against a bar of 0.40 and 0.38 for predicting no change", "work of separation": "an error in a change of 1.04 J/m², against a bar of 0.45 and 0.54 for predicting no change"}}, "known_limit": "Against measurements of liquid metals on crystals with a gap, this method's works of separation did worse than predicting no change. They are those of ideal, clean faces, and can be many times the measured ones, above all on diamond, SiC and nitrides. Our DFT code often warns that a k-mesh, which is shifted off Γ, lacks the crystal's symmetry. For 107 bulk crystals with that warning, the HSE06 gaps were within 0.1 eV of VASP's. Its effect on the slabs is untested.", "warnings": ["Only those faces of Ti₂Se that have small cells were tried, so it may have one of lower energy.", "Nothing tests how far the two crystals would react in time, or whether this interface could be grown. Other faces, endings or oxygen contents can give very different values."], "caution": "Some of these results are doubtful; see the notes after them.", "substrate": {"formula": "La2Hf2O7", "space_group": "Fd-3m", "lattice_lengths_A": [10.736, 10.736, 10.736], "face": "(110)", "cells_in_the_ending": 1, "outer_planes_before_relaxing": "O₂, LaHf at 0.3 Å, O₂ at 0.7 Å, La₂Hf₂O₆ at 2.2 Å (the cut goes through a plane of O₄, and leaves it partly filled, with O₂)", "on_the_relaxed_bare_face": "each element's outermost atom lies at a depth of 0.0 Å for O, 0.2 Å for La and 0.3 Å for Hf", "hse06_gap_eV": 5.9, "r2scan_rvv10_gap_without_spin_orbit_coupling_eV": 4.76, "spin_orbit_coupling_included": true, "bare_ionisation_energy_eV": 6.66, "bare_electron_affinity_eV": 0.76}, "film": {"formula": "Ti2Se", "space_group": "Pnnm", "lattice_lengths_A": [11.706, 14.487, 3.431], "face": "(100)", "cells_in_the_ending": 1, "outer_planes_before_relaxing": "TiSe, Ti at 0.5 Å, Ti₂ at 1.0 Å, TiSe at 1.3 Å", "on_the_relaxed_bare_face": "each element's outermost atom lies at a depth of 0.0 Å for Se and 0.3 Å for Ti", "note": "The lattice lengths are the unstrained crystal's, and the bare levels the strained film's.", "bare_work_function_eV": 3.72}, "fit": "3 cells of Ti₂Se(100) on 2 of La₂Hf₂O₇(110), with [001] along [001], in 163.0 Å² and 328 atoms; the film is strained by +4.8% and +4.3% in the plane and −2.7% along its normal", "values": {"electron_barrier_eV": 1.96, "hole_barrier_eV": 3.95, "work_of_separation_J_per_m2": 1.33, "shortest_distance_across_A": 1.84, "interface_dipole_eV": 1.0}, "standard_errors": {}, "definitions": {"electron_barrier_eV": "The substrate's conduction edge less the Fermi level.", "hole_barrier_eV": "The Fermi level less the substrate's valence edge.", "work_of_separation_J_per_m2": "The energy to part the interface into two relaxed slabs, with the film still strained.", "shortest_distance_across_A": "The shortest distance between an atom of the substrate and one of the film.", "interface_dipole_eV": "How far joining raises the film's levels against the substrate's, from where a common vacuum level puts them."}, "search": ["the learned potential PET-MAD, with D3's dispersion, relaxed 48 placings of 3 pairs of endings, and has a work of separation of 1.34 J/m² for this one", "La₂Hf₂O₇ ends, before relaxing and in one cell of its face, in O₂, LaHf at 0.3 Å, O₂ at 0.7 Å, La₂Hf₂O₆ at 2.2 Å (the cut goes through a plane of O₄, and leaves it partly filled, with O₂)", "Ti₂Se ends, before relaxing and in one cell of its face, in TiSe, Ti at 0.5 Å, Ti₂ at 1.0 Å, TiSe at 1.3 Å"], "other_endings": ["in the same DFT with Ti₂Se ending in Se, TiSe at 0.8 Å, Ti at 1.3 Å, Ti₂ at 1.8 Å (the cut goes through a plane of Se₂, and leaves it partly filled, with Se), which ranks 0.64 J/m² behind: electron barrier 1.85 eV, hole barrier 4.05 eV, dipole +1.38 eV and work of separation 0.67 J/m², with a bare work function of 3.99 eV for Ti₂Se and Ti–O nearest across (its joined cell's furthest atom, of O, moved 1.85 Å; less sure, for a rearranged joined cell and the start of a reaction or of mixing)", "in the same DFT with Ti₂Se ending in Se₂, TiSe at 0.8 Å, Ti at 1.3 Å, Ti₂ at 1.8 Å, which ranks 0.72 J/m² behind: electron barrier 1.79 eV, hole barrier 4.11 eV, dipole +1.65 eV and work of separation 0.60 J/m², with a bare work function of 4.20 eV for Ti₂Se and Ti–O nearest across (its joined cell's furthest atom, of O, moved 1.33 Å; less sure, for a rearranged joined cell)"], "bonding": "shortest distance across 1.84 Å (Ti–O, the film's atom first); contacts within 1.17 times their covalent radii and 0.7 Å of both atoms' shortest: Ti–O 4.9 per nm² at 1.84–2.07 Å, Ti–Hf 1.2 per nm² at 2.73–3.17 Å, Se–La 3.1 per nm² at 2.98–3.63 Å", "structure": {"cell_A": [[0.0, 10.736, 0.0], [-15.183, 0.0, 0.0], [0.0, 0.0, 44.8]], "symbols": "O O La Hf O O La La Hf Hf O O O O O O O O O O La La Hf Hf O O O O La La Hf Hf O O O O O O O O O O La La Hf Hf O O O O La La Hf Hf O O O O O O O O O O La La Hf Hf O O O O La La Hf Hf O O O O O O O O O O La La Hf Hf O O O O La La Hf Hf O O O O O O O O La Hf O O O O La Hf O O La La Hf Hf O O O O O O O O O O La La Hf Hf O O O O La La Hf Hf O O O O O O O O O O La La Hf Hf O O O O La La Hf Hf O O O O O O O O O O La La Hf Hf O O O O La La Hf Hf O O O O O O O O O O La La Hf Hf O O O O La La Hf Hf O O O O O O O O La Hf O O Se Se Ti Se Ti Ti Ti Ti Se Ti Ti Se Ti Ti Ti Ti Se Ti Se Se Ti Se Ti Ti Ti Ti Se Ti Ti Se Ti Ti Ti Ti Se Ti Se Se Ti Se Ti Ti Ti Ti Se Ti Ti Se Ti Ti Ti Ti Se Ti Se Se Ti Se Ti Ti Ti Ti Se Ti Ti Se Ti Ti Ti Ti Se Ti Se Se Ti Se Ti Ti Ti Ti Se Ti Ti Se Ti Ti Ti Ti Se Ti Se Se Ti Se Ti Ti Ti Ti Se Ti Ti Se Ti Ti Ti Ti Se Ti", "substrate_atoms": 220, "positions_from_the_learned_potential_A": [[-1.69, 8.11, 6.9], [-5.9, 8.11, 6.9], [-3.8, 9.57, 7.11], [-0.0, 9.23, 7.24], [-6.12, 0.01, 7.46], [-1.47, 0.01, 7.46], [-5.67, 6.7, 8.87], [-1.92, 6.7, 8.87], [-5.79, 1.2, 9.06], [-1.8, 1.2, 9.06], [-3.8, 8.3, 8.92], [-15.18, 5.51, 9.01], [-15.18, 2.12, 8.99], [-3.8, 0.72, 8.74], [-15.18, 8.55, 9.05], [-3.8, 5.18, 8.98], [-6.01, 10.7, 10.56], [-5.34, 2.7, 10.42], [-2.26, 2.7, 10.42], [-1.58, 10.7, 10.56], [-0.0, 4.04, 10.72], [-3.8, 9.26, 10.96], [-7.59, 9.32, 10.95], [-3.8, 4.1, 10.75], [-1.58, 8.07, 11.23], [-2.24, 5.36, 11.25], [-5.36, 5.36, 11.25], [-6.01, 8.07, 11.24], [-1.9, 1.34, 12.77], [-5.69, 1.34, 12.77], [-1.9, 6.71, 12.77], [-5.69, 6.71, 12.77], [-0.0, 2.68, 12.77], [-3.8, 10.74, 12.77], [-3.8, 7.57, 12.77], [-7.59, 5.85, 12.77], [-3.8, 3.16, 12.77], [-7.59, 10.26, 12.77], [-2.24, 5.37, 14.33], [-1.56, 8.05, 14.33], [-6.03, 8.05, 14.33], [-5.35, 5.37, 14.33], [-3.8, 9.39, 14.67], [-7.59, 4.03, 14.67], [-3.8, 4.03, 14.67], [-7.59, 9.39, 14.67], [-5.35, 2.68, 15.01], [-6.03, 10.74, 15.01], [-1.56, 10.74, 15.01], [-2.24, 2.68, 15.01], [-5.69, 6.71, 16.57], [-1.9, 6.71, 16.57], [-5.69, 1.34, 16.57], [-1.9, 1.34, 16.57], [-3.8, 8.05, 16.57], [-7.59, 5.37, 16.57], [-7.59, 2.2, 16.57], [-3.8, 0.48, 16.57], [-7.59, 8.53, 16.57], [-3.8, 4.89, 16.57], [-6.03, 0.0, 18.12], [-5.35, 2.68, 18.12], [-2.24, 2.68, 18.12], [-1.56, 0.0, 18.12], [-7.59, 4.03, 18.46], [-3.8, 9.39, 18.46], [-7.59, 9.39, 18.46], [-3.8, 4.03, 18.46], [-1.56, 8.05, 18.8], [-2.24, 5.37, 18.8], [-5.35, 5.37, 18.8], [-6.03, 8.05, 18.8], [-1.91, 1.37, 20.27], [-5.68, 1.36, 20.27], [-1.9, 6.68, 20.34], [-5.71, 6.68, 20.36], [-7.58, 2.71, 20.43], [-3.78, 10.73, 20.37], [-3.81, 7.55, 20.4], [-7.6, 5.86, 20.33], [-3.79, 3.15, 20.41], [-7.56, 10.28, 20.36], [-2.18, 5.32, 21.88], [-1.58, 8.04, 21.92], [-6.05, 8.01, 22.01], [-5.4, 5.26, 21.8], [-3.84, 9.27, 22.22], [-7.54, 4.06, 22.41], [-3.8, 4.12, 22.34], [-7.57, 9.36, 22.21], [-5.27, 2.74, 22.9], [-5.91, 0.02, 22.48], [-1.58, 10.73, 22.57], [-2.28, 2.75, 22.83], [-5.6, 6.65, 24.48], [-1.94, 6.68, 24.18], [-5.72, 1.19, 24.04], [-1.85, 1.24, 24.04], [-3.81, 8.22, 24.27], [-7.56, 5.58, 24.09], [-7.57, 1.98, 24.08], [-3.77, 0.47, 24.27], [-7.63, 9.33, 24.22], [-3.83, 5.26, 24.04], [-5.97, 0.39, 26.04], [-1.44, 0.22, 25.9], [-3.73, 9.63, 26.13], [-7.63, 9.75, 26.19], [-1.67, 8.17, 26.2], [-5.95, 8.34, 26.3], [-9.28, 8.11, 6.9], [-13.5, 8.11, 6.9], [-11.39, 9.57, 7.11], [-7.59, 9.23, 7.24], [-13.71, 0.01, 7.46], [-9.07, 0.01, 7.46], [-13.26, 6.7, 8.87], [-9.52, 6.7, 8.87], [-13.38, 1.2, 9.06], [-9.4, 1.2, 9.06], [-11.39, 8.3, 8.92], [-7.59, 5.51, 9.01], [-7.59, 2.12, 8.99], [-11.39, 0.72, 8.74], [-7.59, 8.55, 9.05], [-11.39, 5.18, 8.98], [-13.6, 10.7, 10.56], [-12.93, 2.7, 10.42], [-9.85, 2.7, 10.42], [-9.17, 10.7, 10.56], [-7.59, 4.04, 10.72], [-11.39, 9.26, 10.96], [-0.0, 9.32, 10.95], [-11.39, 4.1, 10.75], [-9.17, 8.07, 11.23], [-9.83, 5.36, 11.25], [-12.95, 5.36, 11.25], [-13.6, 8.07, 11.24], [-9.49, 1.34, 12.77], [-13.29, 1.34, 12.77], [-9.49, 6.71, 12.77], [-13.29, 6.71, 12.77], [-7.59, 2.68, 12.77], [-11.39, 10.74, 12.77], [-11.39, 7.57, 12.77], [0.0, 5.85, 12.77], [-11.39, 3.16, 12.77], [0.0, 10.26, 12.77], [-9.83, 5.37, 14.33], [-9.15, 8.05, 14.33], [-13.63, 8.05, 14.33], [-12.95, 5.37, 14.33], [-11.39, 9.39, 14.67], [0.0, 4.03, 14.67], [-11.39, 4.03, 14.67], [0.0, 9.39, 14.67], [-12.95, 2.68, 15.01], [-13.63, 10.74, 15.01], [-9.15, 10.74, 15.01], [-9.83, 2.68, 15.01], [-13.29, 6.71, 16.57], [-9.49, 6.71, 16.57], [-13.29, 1.34, 16.57], [-9.49, 1.34, 16.57], [-11.39, 8.05, 16.57], [0.0, 5.37, 16.57], [0.0, 2.2, 16.57], [-11.39, 0.48, 16.57], [0.0, 8.53, 16.57], [-11.39, 4.89, 16.57], [-13.63, 0.0, 18.12], [-12.95, 2.68, 18.12], [-9.83, 2.68, 18.12], [-9.15, 0.0, 18.12], [0.0, 4.03, 18.46], [-11.39, 9.39, 18.46], [0.0, 9.39, 18.46], [-11.39, 4.03, 18.46], [-9.15, 8.05, 18.8], [-9.83, 5.37, 18.8], [-12.95, 5.37, 18.8], [-13.63, 8.05, 18.8], [-9.49, 1.38, 20.25], [-13.27, 1.39, 20.26], [-9.47, 6.68, 20.35], [-13.3, 6.68, 20.32], [-0.01, 2.7, 20.41], [-11.4, 0.04, 20.32], [-11.38, 7.57, 20.37], [-15.18, 5.88, 20.32], [-11.37, 3.19, 20.41], [-0.03, 10.28, 20.35], [-9.81, 5.36, 21.92], [-9.1, 8.04, 21.95], [-13.64, 8.04, 21.89], [-12.97, 5.35, 21.88], [-11.32, 9.29, 22.13], [-0.04, 4.02, 22.41], [-11.38, 4.13, 22.36], [-0.03, 9.32, 22.17], [-12.91, 2.73, 22.71], [-13.6, 10.7, 22.48], [-9.24, 0.03, 22.39], [-9.87, 2.77, 22.84], [-13.29, 6.71, 24.03], [-9.57, 6.58, 24.32], [-13.33, 1.22, 23.91], [-9.42, 1.21, 23.95], [-11.33, 8.14, 24.09], [-15.18, 5.44, 24.16], [-15.17, 2.03, 24.08], [-11.38, 0.5, 24.14], [-0.02, 8.68, 24.11], [-11.43, 5.16, 24.16], [-13.64, 0.2, 25.74], [-9.3, 0.42, 25.93], [-11.33, 9.57, 25.88], [-0.01, 9.41, 26.0], [-9.32, 8.24, 26.22], [-13.41, 8.16, 26.03], [-7.72, 4.27, 37.9], [-15.03, 2.48, 37.6], [-6.08, 2.48, 36.92], [-11.21, 4.27, 37.3], [-9.29, 2.48, 36.64], [-2.32, 2.48, 36.31], [-12.72, 2.48, 36.08], [-0.08, 4.27, 35.91], [-4.31, 4.27, 36.12], [-7.32, 4.27, 35.33], [-10.53, 4.27, 34.75], [-13.26, 4.27, 34.3], [-2.42, 4.27, 34.19], [-4.83, 2.48, 34.15], [-0.12, 2.49, 33.73], [-8.51, 2.48, 33.42], [-6.46, 4.27, 33.0], [-11.86, 2.48, 32.91], [-2.53, 2.48, 32.38], [-10.09, 4.26, 32.19], [-4.29, 4.24, 31.63], [-14.05, 2.51, 31.55], [-0.95, 4.23, 31.18], [-7.67, 4.24, 30.76], [-12.39, 4.23, 30.42], [-9.99, 2.5, 30.34], [-5.63, 2.45, 30.19], [-2.9, 2.4, 29.79], [-14.73, 2.59, 29.15], [-11.93, 2.47, 28.49], [-7.71, 2.7, 28.56], [-4.91, 4.12, 28.42], [-10.01, 4.22, 28.19], [-1.52, 4.1, 28.08], [-3.55, 2.25, 27.22], [-13.58, 4.23, 27.48], [-7.72, 7.85, 37.9], [-15.03, 6.06, 37.6], [-6.08, 6.06, 36.92], [-11.21, 7.85, 37.3], [-9.29, 6.06, 36.64], [-2.32, 6.06, 36.31], [-12.72, 6.06, 36.08], [-0.08, 7.85, 35.91], [-4.31, 7.85, 36.12], [-7.32, 7.85, 35.33], [-10.53, 7.85, 34.75], [-13.26, 7.85, 34.3], [-2.42, 7.85, 34.19], [-4.83, 6.05, 34.15], [-0.12, 6.06, 33.73], [-8.51, 6.06, 33.42], [-6.46, 7.84, 33.0], [-11.86, 6.06, 32.91], [-2.55, 6.07, 32.32], [-10.09, 7.85, 32.14], [-4.31, 7.91, 31.42], [-14.07, 6.03, 31.55], [-0.85, 7.82, 31.16], [-7.73, 7.75, 30.7], [-12.42, 7.75, 30.51], [-9.97, 6.0, 30.35], [-5.72, 5.97, 30.1], [-2.92, 5.81, 29.75], [-14.8, 5.72, 29.19], [-11.9, 6.01, 28.55], [-7.64, 5.53, 28.4], [-6.2, 8.03, 28.14], [-9.06, 7.77, 28.05], [-1.37, 7.58, 27.99], [-3.28, 5.59, 27.04], [-13.63, 7.66, 27.79], [-7.72, 0.69, 37.9], [-15.03, 9.64, 37.6], [-6.08, 9.64, 36.92], [-11.21, 0.69, 37.3], [-9.29, 9.64, 36.64], [-2.32, 9.64, 36.31], [-12.72, 9.64, 36.08], [-0.08, 0.69, 35.91], [-4.31, 0.69, 36.12], [-7.32, 0.69, 35.33], [-10.53, 0.69, 34.75], [-13.26, 0.69, 34.3], [-2.42, 0.69, 34.19], [-4.83, 9.63, 34.15], [-0.12, 9.64, 33.73], [-8.51, 9.64, 33.42], [-6.46, 0.69, 33.0], [-11.86, 9.64, 32.91], [-2.49, 9.63, 32.32], [-10.11, 0.69, 32.16], [-4.28, 0.69, 31.62], [-14.07, 9.64, 31.52], [-0.87, 0.78, 31.24], [-7.72, 0.9, 30.84], [-12.43, 0.77, 30.46], [-10.1, 9.66, 30.3], [-5.87, 9.8, 30.24], [-2.47, 10.05, 29.75], [-14.92, 9.69, 29.09], [-12.16, 9.63, 28.72], [-7.96, 10.02, 28.9], [-5.76, 0.8, 28.01], [-9.66, 1.04, 27.78], [-1.31, 0.92, 27.82], [-3.67, 8.14, 28.87], [-13.56, 0.8, 27.56]], "relaxed_positions_A": [[-1.69, 8.11, 6.9], [-5.9, 8.11, 6.9], [-3.8, 9.57, 7.11], [-0.0, 9.23, 7.24], [-6.12, 0.01, 7.46], [-1.47, 0.01, 7.46], [-5.67, 6.7, 8.87], [-1.92, 6.7, 8.87], [-5.79, 1.2, 9.06], [-1.8, 1.2, 9.06], [-3.8, 8.3, 8.92], [-15.18, 5.51, 9.01], [-15.18, 2.12, 8.99], [-3.8, 0.72, 8.74], [-15.18, 8.55, 9.05], [-3.8, 5.18, 8.98], [-6.01, 10.7, 10.56], [-5.34, 2.7, 10.42], [-2.26, 2.7, 10.42], [-1.58, 10.7, 10.56], [-0.0, 4.04, 10.72], [-3.8, 9.26, 10.96], [-7.59, 9.32, 10.95], [-3.8, 4.1, 10.75], [-1.58, 8.07, 11.23], [-2.24, 5.36, 11.25], [-5.36, 5.36, 11.25], [-6.01, 8.07, 11.24], [-1.9, 1.34, 12.77], [-5.69, 1.34, 12.77], [-1.9, 6.71, 12.77], [-5.69, 6.71, 12.77], [0.0, 2.68, 12.77], [-3.8, 10.74, 12.77], [-3.8, 7.57, 12.77], [-7.59, 5.85, 12.77], [-3.8, 3.16, 12.77], [-7.59, 10.26, 12.77], [-2.24, 5.37, 14.33], [-1.56, 8.05, 14.33], [-6.03, 8.05, 14.33], [-5.35, 5.37, 14.33], [-3.8, 9.39, 14.67], [-7.59, 4.03, 14.67], [-3.8, 4.03, 14.67], [-7.59, 9.39, 14.67], [-5.35, 2.68, 15.01], [-6.03, 10.74, 15.01], [-1.56, 10.74, 15.01], [-2.24, 2.68, 15.01], [-5.69, 6.71, 16.57], [-1.9, 6.71, 16.57], [-5.69, 1.34, 16.57], [-1.9, 1.34, 16.57], [-3.8, 8.05, 16.57], [-7.59, 5.37, 16.57], [-7.59, 2.2, 16.57], [-3.8, 0.48, 16.57], [-7.59, 8.53, 16.57], [-3.8, 4.89, 16.57], [-6.03, 0.0, 18.12], [-5.35, 2.68, 18.12], [-2.24, 2.68, 18.12], [-1.56, 0.0, 18.12], [-7.59, 4.03, 18.46], [-3.8, 9.39, 18.46], [-7.59, 9.39, 18.46], [-3.8, 4.03, 18.46], [-1.56, 8.05, 18.8], [-2.24, 5.37, 18.8], [-5.35, 5.37, 18.8], [-6.03, 8.05, 18.8], [-1.92, 1.36, 20.32], [-5.65, 1.39, 20.32], [-1.9, 6.66, 20.36], [-5.72, 6.69, 20.39], [-7.57, 2.73, 20.43], [-3.77, 10.7, 20.36], [-3.81, 7.55, 20.4], [-7.6, 5.86, 20.32], [-3.78, 3.13, 20.39], [-7.57, 10.3, 20.35], [-2.21, 5.3, 21.89], [-1.58, 8.01, 21.93], [-6.11, 8.08, 21.92], [-5.37, 5.23, 21.77], [-3.9, 9.23, 22.25], [-7.52, 4.1, 22.42], [-3.82, 4.07, 22.36], [-7.58, 9.46, 22.17], [-5.29, 2.66, 22.84], [-5.84, 0.02, 22.36], [-1.6, 10.68, 22.6], [-2.27, 2.68, 22.74], [-5.54, 6.39, 24.9], [-1.95, 6.65, 24.16], [-5.86, 1.12, 24.03], [-1.89, 1.22, 24.03], [-3.91, 8.11, 24.32], [-7.51, 5.74, 24.04], [-7.57, 2.2, 24.09], [-3.83, 0.45, 24.24], [-7.6, 10.24, 24.15], [-3.8, 5.11, 24.1], [-5.91, 0.47, 26.09], [-1.47, 0.2, 25.89], [-3.74, 9.62, 26.09], [-7.64, 9.92, 26.24], [-1.65, 8.17, 26.17], [-6.06, 8.42, 26.3], [-9.28, 8.11, 6.9], [-13.5, 8.11, 6.9], [-11.39, 9.57, 7.11], [-7.59, 9.23, 7.24], [-13.71, 0.01, 7.46], [-9.07, 0.01, 7.46], [-13.26, 6.7, 8.87], [-9.52, 6.7, 8.87], [-13.38, 1.2, 9.06], [-9.4, 1.2, 9.06], [-11.39, 8.3, 8.92], [-7.59, 5.51, 9.01], [-7.59, 2.12, 8.99], [-11.39, 0.72, 8.74], [-7.59, 8.55, 9.05], [-11.39, 5.18, 8.98], [-13.6, 10.7, 10.56], [-12.93, 2.7, 10.42], [-9.85, 2.7, 10.42], [-9.17, 10.7, 10.56], [-7.59, 4.04, 10.72], [-11.39, 9.26, 10.96], [-0.0, 9.32, 10.95], [-11.39, 4.1, 10.75], [-9.17, 8.07, 11.23], [-9.83, 5.36, 11.25], [-12.95, 5.36, 11.25], [-13.6, 8.07, 11.24], [-9.49, 1.34, 12.77], [-13.29, 1.34, 12.77], [-9.49, 6.71, 12.77], [-13.29, 6.71, 12.77], [-7.59, 2.68, 12.77], [-11.39, 10.74, 12.77], [-11.39, 7.57, 12.77], [0.0, 5.85, 12.77], [-11.39, 3.16, 12.77], [0.0, 10.26, 12.77], [-9.83, 5.37, 14.33], [-9.15, 8.05, 14.33], [-13.63, 8.05, 14.33], [-12.95, 5.37, 14.33], [-11.39, 9.39, 14.67], [0.0, 4.03, 14.67], [-11.39, 4.03, 14.67], [0.0, 9.39, 14.67], [-12.95, 2.68, 15.01], [-13.63, 10.74, 15.01], [-9.15, 10.74, 15.01], [-9.83, 2.68, 15.01], [-13.29, 6.71, 16.57], [-9.49, 6.71, 16.57], [-13.29, 1.34, 16.57], [-9.49, 1.34, 16.57], [-11.39, 8.05, 16.57], [0.0, 5.37, 16.57], [0.0, 2.2, 16.57], [-11.39, 0.48, 16.57], [0.0, 8.53, 16.57], [-11.39, 4.89, 16.57], [-13.63, 0.0, 18.12], [-12.95, 2.68, 18.12], [-9.83, 2.68, 18.12], [-9.15, 0.0, 18.12], [0.0, 4.03, 18.46], [-11.39, 9.39, 18.46], [0.0, 9.39, 18.46], [-11.39, 4.03, 18.46], [-9.15, 8.05, 18.8], [-9.83, 5.37, 18.8], [-12.95, 5.37, 18.8], [-13.63, 8.05, 18.8], [-9.52, 1.43, 20.3], [-13.28, 1.38, 20.3], [-9.46, 6.69, 20.39], [-13.29, 6.67, 20.34], [-0.01, 2.7, 20.39], [-11.41, 0.03, 20.31], [-11.37, 7.56, 20.38], [-15.18, 5.88, 20.32], [-11.37, 3.19, 20.39], [-0.03, 10.28, 20.35], [-9.81, 5.35, 21.94], [-9.06, 8.08, 21.95], [-13.65, 8.03, 21.89], [-12.95, 5.34, 21.88], [-11.3, 9.29, 22.15], [-0.03, 3.98, 22.42], [-11.36, 4.09, 22.38], [-0.03, 9.31, 22.18], [-12.93, 2.7, 22.66], [-13.59, 10.69, 22.5], [-9.31, 0.04, 22.3], [-9.86, 2.7, 22.78], [-13.29, 6.7, 24.01], [-9.59, 6.43, 24.51], [-13.3, 1.22, 23.92], [-9.3, 1.16, 23.94], [-11.28, 8.07, 24.12], [-15.19, 5.46, 24.11], [-15.18, 1.97, 24.04], [-11.34, 0.48, 24.1], [0.0, 8.66, 24.1], [-11.46, 5.07, 24.19], [-13.63, 0.17, 25.72], [-9.39, 0.51, 25.96], [-11.31, 9.57, 25.86], [-0.02, 9.41, 25.98], [-9.18, 8.34, 26.17], [-13.42, 8.14, 26.02], [-7.71, 4.27, 37.99], [-15.02, 2.48, 37.68], [-6.08, 2.48, 37.01], [-11.21, 4.27, 37.38], [-9.29, 2.48, 36.72], [-2.31, 2.48, 36.4], [-12.72, 2.48, 36.16], [-0.07, 4.27, 36.0], [-4.3, 4.27, 36.21], [-7.31, 4.27, 35.42], [-10.52, 4.27, 34.83], [-13.25, 4.28, 34.38], [-2.41, 4.27, 34.28], [-4.83, 2.48, 34.24], [-0.11, 2.49, 33.81], [-8.5, 2.48, 33.5], [-6.45, 4.27, 33.08], [-11.86, 2.48, 33.0], [-2.51, 2.49, 32.43], [-10.09, 4.26, 32.25], [-4.29, 4.24, 31.7], [-14.04, 2.51, 31.63], [-0.89, 4.23, 31.26], [-7.65, 4.2, 30.8], [-12.4, 4.23, 30.48], [-9.99, 2.47, 30.37], [-5.6, 2.48, 30.23], [-2.85, 2.44, 29.82], [-14.74, 2.59, 29.23], [-11.97, 2.47, 28.61], [-7.62, 2.65, 28.45], [-4.92, 4.18, 28.42], [-9.98, 4.16, 28.23], [-1.46, 4.09, 28.09], [-3.5, 2.33, 27.22], [-13.58, 4.26, 27.58], [-7.71, 7.85, 37.99], [-15.02, 6.06, 37.68], [-6.08, 6.06, 37.01], [-11.21, 7.85, 37.38], [-9.29, 6.06, 36.72], [-2.31, 6.06, 36.4], [-12.72, 6.06, 36.16], [-0.07, 7.85, 36.0], [-4.3, 7.85, 36.21], [-7.31, 7.85, 35.42], [-10.52, 7.85, 34.83], [-13.25, 7.85, 34.38], [-2.41, 7.85, 34.28], [-4.83, 6.06, 34.24], [-0.11, 6.07, 33.81], [-8.5, 6.06, 33.5], [-6.45, 7.85, 33.08], [-11.86, 6.06, 33.0], [-2.55, 6.07, 32.38], [-10.07, 7.84, 32.21], [-4.29, 7.9, 31.46], [-14.06, 6.02, 31.63], [-0.82, 7.82, 31.19], [-7.74, 7.79, 30.72], [-12.4, 7.77, 30.51], [-9.94, 6.01, 30.37], [-5.72, 5.98, 30.17], [-2.86, 5.8, 29.78], [-14.83, 5.77, 29.26], [-11.88, 6.0, 28.61], [-7.66, 5.59, 28.5], [-6.23, 8.06, 28.15], [-9.0, 7.86, 28.09], [-1.39, 7.51, 27.95], [-3.19, 5.6, 27.07], [-13.64, 7.61, 27.77], [-7.71, 0.69, 37.99], [-15.02, 9.64, 37.68], [-6.08, 9.64, 37.01], [-11.21, 0.7, 37.38], [-9.29, 9.64, 36.72], [-2.31, 9.64, 36.4], [-12.72, 9.64, 36.16], [-0.07, 0.69, 36.0], [-4.3, 0.69, 36.21], [-7.31, 0.69, 35.42], [-10.52, 0.69, 34.83], [-13.25, 0.7, 34.38], [-2.41, 0.69, 34.28], [-4.83, 9.64, 34.24], [-0.11, 9.65, 33.81], [-8.5, 9.64, 33.5], [-6.45, 0.69, 33.08], [-11.86, 9.64, 33.0], [-2.5, 9.64, 32.39], [-10.11, 0.69, 32.24], [-4.28, 0.71, 31.68], [-14.07, 9.63, 31.58], [-0.83, 0.76, 31.29], [-7.68, 0.91, 30.91], [-12.43, 0.76, 30.51], [-10.09, 9.65, 30.37], [-5.84, 9.85, 30.24], [-2.45, 10.0, 29.8], [-14.91, 9.68, 29.12], [-12.17, 9.65, 28.71], [-7.96, 10.17, 28.94], [-5.61, 0.86, 28.04], [-9.79, 1.13, 27.78], [-1.27, 0.91, 27.82], [-3.68, 8.13, 28.87], [-13.6, 0.85, 27.52]], "largest_force_eV_per_A": 0.077}, "notes_on_the_results": {"warnings": ["La₂Hf₂O₇'s bare levels, and so the dipole, are those of its partly filled plane, and may be far from a real surface's. So may the line-up, where the crystals hardly bond.", "The joined cell has rearranged, moving an atom of O in La₂Hf₂O₇ by 1.7 Å and an atom of Se in Ti₂Se by 2.1 Å, and another search could end elsewhere."]}, "run_times": ["structure search with the learned potential PET-MAD and D3 (328 atoms): 1,835 s on 16 vCPUs (AMD EPYC).", "r²SCAN+rVV10 potentials and edges of a bulk crystal in our DFT code (22 atoms): 9 s on 16 vCPUs (AMD EPYC).", "HSE06 band edges of a bulk crystal in our DFT code (22 atoms): 20 s on 60 vCPUs (AMD EPYC).", "r²SCAN+rVV10 relaxation of a slab in our DFT code, 4 runs (328 atoms): 1,605 to 3,641 s each on 60 vCPUs (AMD EPYC, Intel Xeon).", "r²SCAN+rVV10 single point of a slab in our DFT code, 3 runs (328 atoms): 746 to 1,217 s each on 60 vCPUs (AMD EPYC, Intel Xeon).", "r²SCAN+rVV10 relaxation of a slab in our DFT code, 4 runs (108 to 220 atoms): 223 to 580 s each on 16 vCPUs (Intel Xeon).", "r²SCAN+rVV10 single point of a slab in our DFT code, 4 runs (108 to 220 atoms): 143 to 757 s each on 16 vCPUs (AMD EPYC, Intel Xeon).", "r²SCAN+rVV10 relaxation of a slab in our DFT code, with no result as it stopped with an error, 8 runs: 594 to 2,694 s each on 16 vCPUs (AMD EPYC, Intel Xeon)."]}